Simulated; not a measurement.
{"series": "Reactions of SiH(CH3)3 in the gas: abstraction at C–H", "what_changes": "the other molecule", "about": "These values are gathered from the members' own records, and the series may have further members that aren't given here. A pair of members is compared in the methods that have both. The methods disagree on it if two put it in opposite orders, each by more than any stated margin, and it's otherwise too close to tell if one is within that margin. Signs are counted likewise. A percentage is null where the mean size is within the margin. Agreement between methods doesn't show that they're right.", "quantities": [{"quantity": "the reaction's enthalpy at 298 K, in kJ/mol", "methods_and_checks": ["Single points in def2-TZVPD in PySCF, on ωB97X-D3(BJ) structures (or in a few cases ωB97X-V's) that the learned potential OrbMol-v2 proposed, with harmonic thermal terms. Each is one reaction of free molecules in the gas, which was listed by rule, and the pair may react faster in another way. Against measurements on small molecules, ωB97M-V missed three of our five marks. Its reaction enthalpies are off by 7 kJ/mol on average (8%) in 27 cases with no transition metal, which passed, and by 20 (24%) in 14 with one, which missed. Its 16 rates of abstraction are off threefold on average, which passed. Its 12 other rates are off twentyfold, and their changes between like cases by 106%, which missed. The worst are its only two of transition metals: Ti(NMe2)4 with NH3 is ten million times too slow, for no known reason, and Fe(CO)4 with H2, which changes spin, 20,000 times too fast. Its 20 activation energies are off by 7 kJ/mol (42%), which missed. In that order CCSD(T), which lacks that Ti case, is off by 6%, 16%, elevenfold, eightfold and 21%. Four more cases have no calculated rate. Nearly all the rates are of silanes and germanes, and none is of Mo, W, Ru, Rh or Ir, nor of an exchange between centres, a silylation, an addition to an oxo or a transfer of O."], "members": [{"member": "SiH(CH3)3 + Br → SiH(CH2)(CH3)2 + HBr", "note": "Its own record has doubts.", "ωB97M-V": 65.9, "PW6B95-D3(BJ)": 59.9, "PBE0-D3(BJ)": 53.5, "r²SCAN-D4": 40.0}, {"member": "SiH(CH3)3 + CF3 → SiH(CH2)(CH3)2 + CHF3", "ωB97M-V": -21.0, "PW6B95-D3(BJ)": -14.1, "PBE0-D3(BJ)": -14.0, "r²SCAN-D4": -15.4}, {"member": "SiH(CH3)3 + CH3 → SiH(CH2)(CH3)2 + CH4", "ωB97M-V": -14.6, "PW6B95-D3(BJ)": -17.7, "PBE0-D3(BJ)": -15.2, "r²SCAN-D4": -14.9}, {"member": "SiH(CH3)3 + Cl → SiH(CH2)(CH3)2 + HCl", "ωB97M-V": -7.1, "PW6B95-D3(BJ)": -7.2, "PBE0-D3(BJ)": -11.8, "r²SCAN-D4": -23.0}, {"member": "SiH(CH3)3 + F → SiH(CH2)(CH3)2 + HF", "ωB97M-V": -136.5, "PW6B95-D3(BJ)": -136.9, "PBE0-D3(BJ)": -137.8, "r²SCAN-D4": -150.2}, {"member": "SiH(CH3)3 + H → SiH(CH2)(CH3)2 + H2", "ωB97M-V": -7.0, "PW6B95-D3(BJ)": -9.5, "PBE0-D3(BJ)": -4.1, "r²SCAN-D4": -23.7}, {"member": "SiH(CH3)3 + NH2 → SiH(CH2)(CH3)2 + NH3", "ωB97M-V": -23.0, "PW6B95-D3(BJ)": -22.8, "PBE0-D3(BJ)": -23.7, "r²SCAN-D4": -25.0}, {"member": "SiH(CH3)3 + O → SiH(CH2)(CH3)2 + OH (O as a triplet)", "ωB97M-V": -5.7, "PW6B95-D3(BJ)": -4.5, "PBE0-D3(BJ)": -11.7, "r²SCAN-D4": -29.8}, {"member": "SiH(CH3)3 + OH → SiH(CH2)(CH3)2 + H2O", "ωB97M-V": -65.5, "PW6B95-D3(BJ)": -64.9, "PBE0-D3(BJ)": -67.0, "r²SCAN-D4": -73.3}], "agreement": {"margin": 4.0, "all methods": {"on_each_member's_sign": {"agree": 9, "disagree": 0}, "on_each_pair's_order": {"agree": 22, "disagree": 8, "too_close_to_tell": 6}}, "PW6B95-D3(BJ) against ωB97M-V": {"on_each_member's_sign": {"agree": 9, "disagree": 0}, "on_each_pair's_order": {"agree": 31, "disagree": 0, "too_close_to_tell": 5}, "mean_difference": -0.356, "mean_absolute_difference_as_percent_of_the_mean_size": 6.1, "mean_absolute_difference_in_changes_between_members_as_percent_of_their_mean_size": 6.9}, "PBE0-D3(BJ) against ωB97M-V": {"on_each_member's_sign": {"agree": 9, "disagree": 0}, "on_each_pair's_order": {"agree": 27, "disagree": 0, "too_close_to_tell": 9}, "mean_difference": -1.92, "mean_absolute_difference_as_percent_of_the_mean_size": 10.7, "mean_absolute_difference_in_changes_between_members_as_percent_of_their_mean_size": 10.9}, "r²SCAN-D4 against ωB97M-V": {"on_each_member's_sign": {"agree": 9, "disagree": 0}, "on_each_pair's_order": {"agree": 22, "disagree": 7, "too_close_to_tell": 7}, "mean_difference": -11.2, "mean_absolute_difference_as_percent_of_the_mean_size": 32.3, "mean_absolute_difference_in_changes_between_members_as_percent_of_their_mean_size": 22.7}}}, {"quantity": "the enthalpy of the fastest path's highest saddle over the free reactants at 298 K, in kJ/mol", "methods_and_checks": ["Single points in def2-TZVPD in PySCF, on ωB97X-D3(BJ) structures (or in a few cases ωB97X-V's) that the learned potential OrbMol-v2 proposed, with harmonic thermal terms. Each is one reaction of free molecules in the gas, which was listed by rule, and the pair may react faster in another way. Against measurements on small molecules, ωB97M-V missed three of our five marks. Its reaction enthalpies are off by 7 kJ/mol on average (8%) in 27 cases with no transition metal, which passed, and by 20 (24%) in 14 with one, which missed. Its 16 rates of abstraction are off threefold on average, which passed. Its 12 other rates are off twentyfold, and their changes between like cases by 106%, which missed. The worst are its only two of transition metals: Ti(NMe2)4 with NH3 is ten million times too slow, for no known reason, and Fe(CO)4 with H2, which changes spin, 20,000 times too fast. Its 20 activation energies are off by 7 kJ/mol (42%), which missed. In that order CCSD(T), which lacks that Ti case, is off by 6%, 16%, elevenfold, eightfold and 21%. Four more cases have no calculated rate. Nearly all the rates are of silanes and germanes, and none is of Mo, W, Ru, Rh or Ir, nor of an exchange between centres, a silylation, an addition to an oxo or a transfer of O."], "members": [{"member": "SiH(CH3)3 + CF3 → SiH(CH2)(CH3)2 + CHF3", "ωB97M-V": 32.7, "PW6B95-D3(BJ)": 31.2, "PBE0-D3(BJ)": 25.0, "r²SCAN-D4": 20.1}, {"member": "SiH(CH3)3 + CH3 → SiH(CH2)(CH3)2 + CH4", "ωB97M-V": 51.2, "PW6B95-D3(BJ)": 41.0, "PBE0-D3(BJ)": 36.1, "r²SCAN-D4": 36.9}, {"member": "SiH(CH3)3 + Cl → SiH(CH2)(CH3)2 + HCl", "ωB97M-V": -13.4, "PW6B95-D3(BJ)": -23.7, "PBE0-D3(BJ)": -33.9, "r²SCAN-D4": -46.4}, {"member": "SiH(CH3)3 + H → SiH(CH2)(CH3)2 + H2", "ωB97M-V": 36.8, "PW6B95-D3(BJ)": 28.4, "PBE0-D3(BJ)": 24.5, "r²SCAN-D4": 8.2}, {"member": "SiH(CH3)3 + NH2 → SiH(CH2)(CH3)2 + NH3", "ωB97M-V": 33.0, "PW6B95-D3(BJ)": 24.4, "PBE0-D3(BJ)": 17.0, "r²SCAN-D4": 11.2}, {"member": "SiH(CH3)3 + O → SiH(CH2)(CH3)2 + OH (O as a triplet)", "ωB97M-V": 16.5, "PW6B95-D3(BJ)": 7.3, "PBE0-D3(BJ)": -1.3, "r²SCAN-D4": -22.6}, {"member": "SiH(CH3)3 + OH → SiH(CH2)(CH3)2 + H2O", "ωB97M-V": 0.9, "PW6B95-D3(BJ)": -9.2, "PBE0-D3(BJ)": -13.8, "r²SCAN-D4": -25.3}], "agreement": {"margin": 4.0, "all methods": {"on_each_member's_sign": {"agree": 5, "disagree": 1, "too_close_to_tell": 1}, "on_each_pair's_order": {"agree": 17, "disagree": 1, "too_close_to_tell": 3}}, "PW6B95-D3(BJ) against ωB97M-V": {"on_each_member's_sign": {"agree": 6, "disagree": 0, "too_close_to_tell": 1}, "on_each_pair's_order": {"agree": 18, "disagree": 0, "too_close_to_tell": 3}, "mean_difference": -8.33, "mean_absolute_difference_as_percent_of_the_mean_size": 31.6, "mean_absolute_difference_in_changes_between_members_as_percent_of_their_mean_size": 11.2}, "PBE0-D3(BJ) against ωB97M-V": {"on_each_member's_sign": {"agree": 5, "disagree": 0, "too_close_to_tell": 2}, "on_each_pair's_order": {"agree": 18, "disagree": 0, "too_close_to_tell": 3}, "mean_difference": -14.9, "mean_absolute_difference_as_percent_of_the_mean_size": 56.4, "mean_absolute_difference_in_changes_between_members_as_percent_of_their_mean_size": 18.0}, "r²SCAN-D4 against ωB97M-V": {"on_each_member's_sign": {"agree": 5, "disagree": 1, "too_close_to_tell": 1}, "on_each_pair's_order": {"agree": 17, "disagree": 1, "too_close_to_tell": 3}, "mean_difference": -25.1, "mean_absolute_difference_as_percent_of_the_mean_size": 95.2, "mean_absolute_difference_in_changes_between_members_as_percent_of_their_mean_size": 43.8}}}]}